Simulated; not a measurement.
{"formula": "Zr3SBr7", "space_group": "P3m1", "property": "effective masses", "method": {"name": "r²SCAN+rVV10 without spin–orbit coupling or phonons, as the bare bands' conductivity masses, averaged over each edge's carriers at 300 K", "program": "The DFT code and BoltzTraP2 26.3.1"}, "notes": ["A carrier's mass is the harmonic mean over directions.", "The distance to the next band is the least at one k-point, among the states within 0.1 eV of the edge.", "The masses are averaged over magnetic domains.", "The moments are held in their order, which a real crystal may have lost at 300 K. Another order, even of nearly the same energy, can halve or double a heavy mass.", "The remaining notes are on the crystal's structure and ground state.", "Without a U, the gap in r²SCAN+rVV10 of a compound with moments on an open d shell can be several times too narrow.", "r²SCAN+rVV10 can choose the wrong magnetic order, or give one to a crystal that really has none."], "caution": "Some of these results are doubtful; see the notes after them.", "structure": {"cell": {"a": 7.484, "c": 6.331}, "sites": [["Zr", "3d", 0.1464, 0.8536, 0], ["S", "1a", 0, 0, 0.2589], ["Br", "1b", "1/3", "2/3", 0.7585], ["Br", "3d", 0.5005, 0.4995, 0.2323], ["Br", "3d", 0.8313, 0.1687, 0.7322]], "relaxed_in": "r²SCAN+rVV10", "starting_structure": "a guess, made by putting other elements into a structure that a learned potential had relaxed, and scaling its cell"}, "values": {"electron_mass_mₑ": 6.4, "electron_masses_by_direction_mₑ": {"in the ab plane": 6.7, "along c": 5.8}, "electron_density_of_states_mass_mₑ": 5.3, "effective_density_of_conduction_states_at_300_K_per_cm3": 3.1e+20, "distance_to_the_next_conduction_band_of_its_spin_eV": 0.11, "hole_mass_mₑ": 11, "hole_masses_by_direction_mₑ": {"in the ab plane": 10, "along c": 14}, "hole_density_of_states_mass_mₑ": 9.1, "effective_density_of_valence_states_at_300_K_per_cm3": 6.9e+20, "distance_to_the_next_valence_band_of_its_spin_eV": 0.0}, "ground_state": {"method": "r²SCAN+rVV10", "program": "dft", "energy_above_hull_meV_per_atom": 26, "magnetic_order": "antiferromagnetic", "kind_of_order_is_decided_in_this_method": false}, "notes_on_the_results": {"notes": ["The magnetic cell is twice as large as the crystal's primitive cell. That folds the bands, so the next band can be the same one, brought from another wavevector.", "The remaining notes are on the crystal's structure and ground state.", "The magnetic order is undecided, since the lowest states are too close to rank with confidence.", "The gap depends on the order: in r²SCAN+rVV10 and on the same k-points, another state, with a net moment of 3.0 μB per formula unit, has a gap that is 0.06 eV narrower."], "on_the_method": {"known_error": "We have no test on magnets or on bands as narrow as its electrons' and holes', whose masses depend strongly on the functional, and whose real carriers often hop as small polarons."}}, "run_times": {"this_property": ["r²SCAN+rVV10 single point with band energies, 5 runs (22 atoms, 72 k-points, spin-polarised): from 73 s (bands at 33 k-points) to 4.3 min (bands at 320 k-points) on 16 vCPUs (Intel Xeon), summing to 13 min.", "BoltzTraP2, band interpolation and Boltzmann transport (22 atoms, 14 bands, 286 irreducible k-points): 5 s on 4 vCPUs (AMD EPYC).", "Together these used 3.5 vCPU-hours."]}}